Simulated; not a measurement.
{"material": "Pnma CaMnO₃(010) on P2₁ HfZrO₄(001) [ferroelectric hafnia (100)]", "family": "junctions of semiconductors and insulators", "design": {"substrate": "HfZrO4 P2_1", "film": "CaMnO3", "fit": 1}, "method": "One abrupt interface between two stoichiometric slabs in vacuum, at 0 K, with the film strained to the substrate. Indices are on the axes of each space group's standard setting. Each crystal was relaxed beforehand in r²SCAN+rVV10 in VASP. The learned potential PET-MAD ranked its faces and endings, and with D3 chose the arrangement, and but for magnetic metals and some other magnets set the film's thinning and inner displacements and each slab's far face, which DFT holds as they are. r²SCAN+rVV10 in our DFT code (PAW, 480 eV, dipole correction) relaxed up to 6 Å on each side of the interface, and the same atoms of each slab alone, for up to three pairs of endings. The values are those of the pair with the highest work of separation less the cost of its two cuts, which is the potential's less what the bare slabs gain in DFT. Band edges are those of the unstrained bulk crystals in HSE06, plus any spin–orbit shift from r²SCAN in VASP, lined up by the atoms' potentials in each slab's middle, and followed to the interface along any field there.", "check_against_measurements": {"summary": "The valence offsets were compared with published measurements on 103 pairs, whatever face was measured, and the conduction offsets on 40, many of them derived from measured gaps. They were 0.91 and 0.93 eV off (root mean square). Half of the valence offsets were within 0.38 eV, but 19 missed by over 1 eV, and the worst by 3.9 eV. Sorted afterwards, those with a face that is said to be made neutral by a partly filled plane, or with a warning of a field, did no better than predicting no change, and those with a gap of over 6 eV were about 1.2 eV off. The work and the dipole are unchecked. About a fifth of the library was added after this comparison: most of its magnets, ordered alloys and semimetals, every crystal of over 24 atoms, and those with Pr, Nd or a noble gas.", "properties": {"valence offset": {"bar": "missed, with a mean error in a change of 0.92 eV, against a bar of 0.35 and 1.76 for predicting no change", "least_change_taken_as_resolved": "0.95 eV"}, "conduction offset": {"bar": "missed, with a mean error in a change of 0.70 eV, against a bar of 0.35 and 1.42 for predicting no change", "least_change_taken_as_resolved": "0.95 eV"}}}, "warnings": ["Real CaMnO₃ has another antiferromagnetic order than this one.", "HSE06 can miss a magnet's gap by over 1 eV. It makes those of iron(III)'s and chromium(III)'s oxides too wide, and those of manganese(II)'s compounds too narrow.", "Under this face, HfZrO₄'s ordered cell has planes with unlike shares of Hf and Zr, where a random alloy's are alike. So its bare levels and the values belong to this ordering and ending, and needn't be the alloy's.", "HfZrO₄ is a small ordered cell, which stands for a crystal whose mixed atoms are usually disordered. Its gap and band edges may differ from a random one's by a few tenths of an eV.", "Nothing tests how far the two crystals would react in time, or whether this interface could be grown. Other faces, endings or oxygen contents can give very different values."], "caution": "Some of these results are doubtful; see the notes after them.", "substrate": {"formula": "HfZrO4", "space_group": "P2_1", "lattice_lengths_A": [5.039, 5.06, 5.247], "face": "(001)", "cells_in_the_ending": 1, "outer_planes_before_relaxing": "O, O at 0.5 Å, Hf at 1.0 Å, Hf at 1.4 Å (the cut goes through a plane of O₂, and leaves it partly filled, with O)", "on_the_relaxed_bare_face": "each element's outermost atom lies at a depth of 0.0 Å for O, 0.9 Å for Hf and 3.5 Å for Zr", "hse06_gap_eV": 5.72, "r2scan_rvv10_gap_without_spin_orbit_coupling_eV": 4.6, "spin_orbit_coupling_included": true, "bare_ionisation_energy_eV": 8.74, "bare_electron_affinity_eV": 3.02}, "film": {"formula": "CaMnO3", "space_group": "Pnma", "lattice_lengths_A": [5.281, 7.41, 5.243], "face": "(010)", "cells_in_the_ending": 1, "outer_planes_before_relaxing": "Mn₂O₂, O₂ at 0.5 Å, Ca₂O₂ at 2.1 Å", "on_the_relaxed_bare_face": "each element's outermost atom lies at a depth of 0.0 Å for O, 0.3 Å for Mn and 2.0 Å for Ca", "space_group_note": "The group is that without the spins. The cell was relaxed in a magnetic order of lower symmetry.", "note": "The lattice lengths are the unstrained crystal's, and the bare levels the strained film's.", "hse06_gap_eV": 1.91, "r2scan_rvv10_gap_without_spin_orbit_coupling_eV": 1.12, "spin_orbit_coupling_included": false, "bare_ionisation_energy_eV": 8.45, "bare_electron_affinity_eV": 6.54}, "fit": "1 cell of CaMnO₃(010) on 1 of HfZrO₄(001), with [001] along [100], in 25.5 Å² and 108 atoms; the film is strained by −3.9% and −4.2% in the plane and +4.0% along its normal", "values": {"valence_offset_eV": 1.45, "conduction_offset_eV": -2.36, "work_of_separation_J_per_m2": 2.52, "shortest_distance_across_A": 1.91, "interface_dipole_eV": 1.16, "alignment": "straddling (type I), with the lower conduction edge in CaMnO₃ and the higher valence edge in CaMnO₃"}, "standard_errors": {}, "definitions": {"valence_offset_eV": "The film's valence edge less the substrate's.", "conduction_offset_eV": "The film's conduction edge less the substrate's.", "work_of_separation_J_per_m2": "The energy to part the interface into two relaxed slabs, with the film still strained.", "shortest_distance_across_A": "The shortest distance between an atom of the substrate and one of the film.", "interface_dipole_eV": "How far joining raises the film's levels against the substrate's, from where a common vacuum level puts them."}, "search": ["the learned potential PET-MAD, with D3's dispersion, relaxed 64 placings of 4 pairs of endings, and has a work of separation of 2.25 J/m² for this one", "HfZrO₄ ends, before relaxing and in one cell of its face, in O, O at 0.5 Å, Hf at 1.0 Å, Hf at 1.4 Å (the cut goes through a plane of O₂, and leaves it partly filled, with O)", "CaMnO₃ ends, before relaxing and in one cell of its face, in Mn₂O₂, O₂ at 0.5 Å, Ca₂O₂ at 2.1 Å", "HfZrO₄'s indices are on its ordered cell's axes, and its (001) is the (100) face of its parent ferroelectric hafnia", "the potential has no spin, and was given Ge in place of Mn"], "other_endings": ["in the same DFT with HfZrO₄ ending in O, O at 0.5 Å, Zr at 1.1 Å, Zr at 1.4 Å (the cut goes through a plane of O₂, and leaves it partly filled, with O), which ranks 0.13 J/m² behind: valence offset +1.40 eV, conduction offset −2.41 eV, dipole +1.28 eV and work of separation 2.38 J/m², with a bare ionisation energy of 8.58 eV for HfZrO₄ and Mn–O nearest across (its joined cell's furthest atom, of O, moved 0.85 Å; less sure, for states deep in a bare slab's gap)", "in the same DFT with CaMnO₃ ending in Ca₂O₂, Mn₂O₂ at 1.7 Å, O₂ at 2.1 Å, which ranks 1.09 J/m² behind: valence offset +0.37 eV, conduction offset −3.44 eV, dipole −3.81 eV and work of separation 1.47 J/m², with a bare ionisation energy of 4.56 eV for CaMnO₃ and O–Hf nearest across (its joined cell's furthest atom, of O, moved 0.94 Å; less sure, for states deep in a bare slab's gap)"], "bonding": "shortest distance across 1.91 Å (Mn–O, the film's atom first); contacts within 1.17 times their covalent radii and 0.7 Å of both atoms' shortest: Mn–O 7.8 per nm² at 1.91–1.96 Å, O–Hf 3.9 per nm² at 2.06 Å", "magnetism": ["bulk CaMnO₃ is antiferromagnetic, with 2.7 µB on Mn, which came lowest from 4 collinear starts in VASP's r²SCAN before it was relaxed, by 2 meV for each magnetic atom; longer and non-collinear orders weren't tried, and the real crystal's may differ", "in our DFT code's spheres, which differ from VASP's, its magnetic atoms nearest the interface have 2.3 to 2.4 µB on Mn, against 2.4 µB on Mn at the bare face; inside the slab they have 2.4 µB on Mn", "CaMnO₃'s cells are counted as magnetic ones, and its slab's moments needn't cancel", "with spins started as in the bulk, the joined cell has 0.0 µB, and its parts 0.0"], "moments_of_the_structures_atoms_bohr_magnetons": [0.0, 0.0, -0.0, -0.0, 0.0, 0.0, 0.0, 0.0, -0.0, -0.0, 0.0, 0.0, 0.0, 0.0, -0.0, -0.0, 0.0, 0.0, 0.0, 0.0, -0.0, -0.0, 0.0, 0.0, 0.0, 0.0, -0.0, -0.0, 0.0, 0.0, 0.0, 0.0, -0.0, -0.0, -0.0, -0.0, 0.0, 0.0, 0.0, 0.0, -0.0, -0.0, 0.0, 0.0, 0.0, 0.0, -0.01, -0.01, -0.0, -0.0, -0.02, -0.02, -0.08, -0.08, -2.38, -2.38, -0.08, -0.08, 0.0, 0.0, -0.0, -0.0, 0.08, 0.08, 2.36, 2.36, 0.09, 0.08, -0.0, 0.0, 0.0, 0.0, -0.08, -0.09, -2.36, -2.36, -0.08, -0.08, -0.0, 0.0, -0.0, -0.0, 0.08, 0.09, 2.36, 2.36, 0.09, 0.09, -0.0, -0.0, -0.0, -0.01, -0.08, -0.08, -2.36, -2.36, -0.08, -0.08, 0.0, 0.0, 0.0, 0.01, 0.1, 0.12, 2.34, 2.4, 0.01, 0.08], "structure": {"cell_A": [[5.039, 0.0, 0.0], [0.0, 5.06, 0.0], [0.0, 0.0, 57.6]], "symbols": "O O Zr Zr O O O O Hf Hf O O O O Zr Zr O O O O Hf Hf O O O O Zr Zr O O O O Hf Hf O O O O Zr Zr O O O O Hf Hf O O Ca Ca O O O O Mn Mn O O Ca Ca O O O O Mn Mn O O Ca Ca O O O O Mn Mn O O Ca Ca O O O O Mn Mn O O Ca Ca O O O O Mn Mn O O Ca Ca O O O O Mn Mn O O", "substrate_atoms": 48, "positions_from_the_learned_potential_A": [[5.01, 1.25, 6.98], [2.55, 3.94, 7.16], [3.82, 2.53, 7.94], [1.22, 0.05, 8.09], [2.29, 1.61, 8.79], [4.96, 3.79, 9.06], [4.92, 1.27, 9.59], [2.31, 4.19, 9.91], [1.2, 2.53, 10.52], [3.86, 0.02, 10.84], [2.83, 1.75, 11.41], [0.19, 3.79, 11.82], [0.18, 1.27, 12.14], [2.89, 4.36, 12.62], [3.86, 2.51, 13.16], [1.18, 5.04, 13.49], [2.14, 1.83, 14.02], [4.84, 3.78, 14.56], [4.83, 1.25, 14.73], [2.17, 4.34, 15.25], [1.16, 2.52, 15.78], [3.87, 5.05, 16.11], [2.86, 1.8, 16.63], [0.2, 3.78, 17.16], [0.19, 1.25, 17.33], [2.9, 4.36, 17.87], [3.86, 2.51, 18.4], [1.18, 5.04, 18.73], [2.14, 1.83, 19.26], [4.84, 3.78, 19.81], [4.83, 1.25, 19.98], [2.17, 4.34, 20.5], [1.16, 2.52, 21.02], [3.87, 5.05, 21.36], [2.86, 1.8, 21.88], [0.18, 3.79, 22.38], [0.17, 1.25, 22.68], [2.85, 4.29, 23.11], [3.84, 2.53, 23.67], [1.19, 5.02, 23.97], [2.22, 1.69, 24.58], [4.97, 3.74, 24.93], [4.83, 1.22, 25.51], [2.37, 4.13, 25.75], [1.21, 2.56, 26.25], [3.8, 0.01, 26.77], [2.28, 1.33, 27.38], [0.11, 3.71, 27.48], [2.47, 3.96, 50.52], [5.03, 1.43, 50.52], [2.37, 1.31, 50.62], [0.09, 3.84, 50.62], [3.47, 2.88, 48.8], [4.04, 0.35, 48.8], [2.5, 1.33, 48.7], [5.0, 3.86, 48.7], [1.51, 4.84, 48.52], [0.95, 2.31, 48.52], [2.46, 3.72, 46.72], [0.0, 1.19, 46.72], [2.72, 1.35, 46.73], [4.79, 3.88, 46.73], [0.99, 2.36, 45.02], [1.48, 4.9, 45.02], [5.01, 3.86, 44.79], [2.49, 1.33, 44.79], [3.99, 0.3, 44.57], [3.51, 2.83, 44.57], [2.53, 4.0, 42.87], [4.97, 1.47, 42.87], [2.22, 1.29, 42.87], [0.24, 3.82, 42.87], [3.51, 2.83, 41.17], [3.99, 0.3, 41.16], [2.49, 1.33, 40.94], [5.01, 3.86, 40.94], [1.48, 4.89, 40.71], [0.99, 2.36, 40.71], [2.45, 3.72, 39.01], [0.01, 1.19, 39.01], [2.76, 1.38, 39.01], [4.74, 3.91, 39.01], [0.99, 2.36, 37.31], [1.48, 4.9, 37.31], [5.01, 3.86, 37.09], [2.49, 1.33, 37.09], [3.99, 0.3, 36.86], [3.51, 2.83, 36.86], [2.53, 4.0, 35.16], [4.97, 1.47, 35.16], [2.22, 1.29, 35.16], [0.24, 3.82, 35.16], [3.51, 2.82, 33.45], [4.0, 0.29, 33.48], [2.5, 1.31, 33.2], [5.0, 3.85, 33.21], [1.48, 4.86, 33.03], [0.99, 2.34, 33.0], [2.42, 3.69, 31.26], [0.03, 1.17, 31.29], [2.79, 1.29, 31.29], [4.71, 3.93, 31.3], [0.99, 2.37, 29.67], [1.4, 4.94, 29.62], [5.0, 3.81, 29.38], [2.46, 1.35, 29.34], [3.97, 0.31, 28.84], [3.43, 2.89, 29.25]], "relaxed_positions_A": [[5.01, 1.25, 6.98], [2.55, 3.94, 7.16], [3.82, 2.53, 7.94], [1.22, 0.05, 8.09], [2.29, 1.61, 8.79], [4.96, 3.79, 9.06], [4.92, 1.27, 9.59], [2.31, 4.19, 9.91], [1.2, 2.53, 10.52], [3.86, 0.02, 10.84], [2.83, 1.75, 11.41], [0.19, 3.79, 11.82], [0.18, 1.27, 12.14], [2.89, 4.36, 12.62], [3.86, 2.51, 13.16], [1.18, 5.04, 13.49], [2.14, 1.83, 14.02], [4.84, 3.78, 14.56], [4.83, 1.25, 14.73], [2.17, 4.34, 15.25], [1.16, 2.52, 15.78], [3.87, 5.05, 16.11], [2.86, 1.8, 16.63], [0.2, 3.78, 17.16], [0.19, 1.25, 17.33], [2.9, 4.36, 17.87], [3.86, 2.51, 18.4], [1.18, 5.04, 18.73], [2.14, 1.83, 19.26], [4.84, 3.78, 19.81], [4.83, 1.25, 19.98], [2.17, 4.34, 20.5], [1.16, 2.52, 21.02], [3.87, 5.05, 21.36], [2.86, 1.8, 21.88], [0.19, 3.79, 22.35], [0.17, 1.25, 22.68], [2.87, 4.3, 23.1], [3.85, 2.53, 23.7], [1.21, 5.03, 23.99], [2.22, 1.7, 24.58], [5.01, 3.71, 24.9], [4.84, 1.2, 25.54], [2.4, 4.13, 25.76], [1.21, 2.57, 26.28], [3.79, 0.02, 26.84], [2.27, 1.33, 27.39], [0.1, 3.7, 27.48], [2.47, 3.99, 50.41], [5.02, 1.46, 50.41], [2.37, 1.34, 50.51], [0.08, 3.87, 50.51], [3.46, 2.9, 48.69], [4.03, 0.37, 48.69], [2.49, 1.36, 48.59], [5.0, 3.89, 48.59], [1.5, 4.87, 48.41], [0.94, 2.34, 48.41], [2.45, 3.75, 46.62], [-0.01, 1.22, 46.61], [2.71, 1.38, 46.62], [4.78, 3.91, 46.62], [0.98, 2.39, 44.91], [1.47, 4.92, 44.91], [5.0, 3.89, 44.68], [2.48, 1.36, 44.68], [3.99, 0.33, 44.46], [3.5, 2.86, 44.46], [2.52, 4.03, 42.76], [4.96, 1.5, 42.76], [2.22, 1.32, 42.76], [0.23, 3.85, 42.76], [3.5, 2.86, 41.06], [3.99, 0.33, 41.05], [2.48, 1.36, 40.83], [5.0, 3.89, 40.83], [1.47, 4.92, 40.6], [0.98, 2.39, 40.6], [2.44, 3.75, 38.9], [0.0, 1.22, 38.9], [2.75, 1.4, 38.9], [4.74, 3.93, 38.9], [0.98, 2.39, 37.2], [1.47, 4.92, 37.2], [5.0, 3.89, 36.98], [2.48, 1.36, 36.98], [3.99, 0.33, 36.75], [3.5, 2.86, 36.75], [2.52, 4.03, 35.05], [4.96, 1.5, 35.05], [2.22, 1.32, 35.05], [0.23, 3.85, 35.05], [3.47, 2.87, 33.36], [4.01, 0.34, 33.36], [2.49, 1.33, 33.15], [5.0, 3.86, 33.15], [1.49, 4.86, 32.95], [0.96, 2.33, 32.92], [2.41, 3.69, 31.23], [0.02, 1.14, 31.25], [2.79, 1.33, 31.22], [4.7, 3.91, 31.25], [0.94, 2.35, 29.62], [1.42, 4.92, 29.6], [5.0, 3.82, 29.38], [2.47, 1.38, 29.34], [4.01, 0.38, 28.85], [3.37, 2.96, 29.18]], "largest_force_eV_per_A": 0.078}, "notes_on_the_results": {"warnings": ["HfZrO₄'s bare levels, and so the dipole, are those of its partly filled plane, and may be far from a real surface's. So may the line-up, where the crystals hardly bond.", "Alone, the slab of CaMnO₃ has states deep in its gap, as a face that isn't fully reconstructed does. Its bare levels, the dipole and the work may therefore be far from a real surface's, and so may the line-up where the crystals hardly bond."]}, "run_times": ["structure search with the learned potential PET-MAD and D3 (108 atoms): 433 s on 16 vCPUs (AMD EPYC).", "r²SCAN+rVV10 potentials and edges of a bulk crystal in our DFT code, 2 runs (12 to 20 atoms): 9 to 11 s each on 16 vCPUs (AMD EPYC).", "HSE06 band edges of a bulk crystal in our DFT code, 2 runs (12 to 20 atoms): 15 to 27 s each on 16 vCPUs (AMD EPYC, Intel Xeon).", "r²SCAN+rVV10 relaxation of a slab in our DFT code, 7 runs (48 to 108 atoms): 90 to 2,022 s each on 16 vCPUs (Intel Xeon).", "r²SCAN+rVV10 single point of a slab in our DFT code, 7 runs (48 to 108 atoms): 27 to 457 s each on 16 vCPUs (Intel Xeon)."]}